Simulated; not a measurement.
{"property": "energy of slip along a plane", "host": "CoSn", "host_structure": "CoSn-type", "slip": "slip by 1/3[1 1 -2 0] on (0 0 0 1)", "series": ["The slip by 1/3[1 1 -2 0] on (0 0 0 1) in CoSn-type crystals", "Slip in CoSn-type CoSn"], "definition": "It's the generalised stacking-fault energy: the excess over the perfect crystal, for each unit of area, as the crystal above a plane slips on that below. Its highest value is the unstable fault energy, and isn't a dislocation's Peierls barrier. On the straight path the atoms and the cell relax only along the normal. Its second half mirrors its first. No atom relaxes along the vector, and the plane keeps its smallest cell, so a lower route may exist. This slip was chosen for its wide gap and short vector, and needn't be one that the crystal uses. Where the plane has unlike gaps between its layers of atoms, the curve is for one of them, which the structure shows.", "method": "r²SCAN, with plane waves and PAW, in a leaning periodic cell of 30 atoms with no vacuum, and one slip plane in its 21 Å. The learned potential PET-MAD mapped 187 shifts, up to 1.8 Å to either side of the straight path. It found no route over 4% lower, and r²SCAN's top fell by under 2% when it was shaken and freed sideways. The plane waves faded out smoothly about a cutoff of 510 eV, with Gaussian smearing of 0.2 eV, and energies are taken to zero width. It was relaxed on 6×6×2 k-points, and its energy is on 11×11×2. The DFT code's search for lower electronic states ran on each final structure, and included magnetic ones. PBEsol, RPBE and LDA repeated the highest points as single points on r²SCAN's structures, at 390, 390 and 390 eV. The structures were scaled by 0.996 for PBEsol, 1.019 for RPBE and 0.986 for LDA, which brings the pure host to that functional's own volume. There is no spin–orbit coupling, and no vibration or temperature. Neighbours are listed out to 3.15 Å, or to 1.22 times the nearest one's distance if that is more.", "known_errors": "The energy of slip hasn't been checked against measurements. Cells half as long again moved six curves' tops by 0.3% on average. A search on a wider grid, with about four times the points, found no lower unbroken path for any of 20 curves drawn at random.", "geometry_r2SCAN": {"vector_in_the_printed_cells_ang": [-5.239, 0.0, 0.0], "its_length_ang": 5.239, "gap_between_the_atomic_planes_ang": 2.095}, "straight_path": {"highest_energy_mJ_per_m2": {"r2SCAN": 1306, "PBEsol": 1274, "RPBE": 1062, "LDA": 1350}, "agreement": "The methods agree on the sign. They span 288, or 23% of their mean size.", "its_share_of_the_vector": 0.33, "steepest_slope_r2SCAN_GPa": 11.73, "curve_r2SCAN": {"share_of_the_vector": [0.062, 0.125, 0.188, 0.25, 0.312, 0.33, 0.375, 0.438, 0.5], "energy_mJ_per_m2": [164, 519, 891, 1172, 1297, 1306, 1282, 1175, 1093], "restoring_stress_GPa": [8.95, 11.55, 10.26, 6.19, 1.58, 0.43, -2.12, -3.58, 0.0], "expansion_along_the_normal_ang": [0.03, 0.1, 0.17, 0.23, 0.26, 0.26, 0.23, 0.15, 0.1], "shortest_distance_across_the_plane_ang": ["Co–Sn 2.48", "Co–Sn 2.46", "Co–Sn 2.47", "Co–Sn 2.49", "Co–Sn 2.51", "Co–Sn 2.51", "Co–Sn 2.51", "Co–Sn 2.53", "Co–Sn 2.62"]}, "at_the_highest_point_r2SCAN": {"on_the_coarser_mesh_mJ_per_m2": 1307, "nearest_inequivalent_atoms": [{"element": "Sn", "height_ang": -3.21, "neighbours_ang": "1 Co at 2.526, 3 Co at 2.583, 2 Co at 2.592, 3 Sn at 3.025", "bader_charge_e": 0.33}, {"element": "Sn", "height_ang": -1.25, "neighbours_ang": "6 Co at 2.622, 2 Sn at 3.052", "bader_charge_e": 0.3}, {"element": "Co", "height_ang": -1.19, "neighbours_ang": "2 Sn at 2.526, 2 Sn at 2.620, 4 Co at 2.621", "bader_charge_e": -0.22}, {"element": "Co", "height_ang": -1.11, "neighbours_ang": "1 Sn at 2.511, 2 Sn at 2.592, 4 Co at 2.621, 2 Sn at 2.623", "bader_charge_e": -0.3}, {"element": "Sn", "height_ang": 1.25, "neighbours_ang": "1 Co at 2.511, 1 Co at 2.554, 2 Co at 2.580, 3 Sn at 3.025, 1 Sn at 3.052", "bader_charge_e": 0.24}, {"element": "Sn", "height_ang": 3.3, "neighbours_ang": "6 Co at 2.620", "bader_charge_e": 0.44}], "cell_ang": [[5.239, 0.0, 0.0], [2.62, 4.537, 0.0], [-1.729, 0.0, 21.21]], "atoms_ang": ["Sn 5.239 3.025 0.969", "Sn 2.620 1.512 0.969", "Co 3.929 2.269 3.067", "Co 1.310 2.269 3.067", "Co 2.620 0.000 3.065", "Sn 0.000 0.000 3.076", "Sn 5.239 3.025 5.160", "Sn 2.620 1.512 5.160", "Co 3.929 2.269 7.265", "Co 1.310 2.269 7.265", "Co 2.620 0.000 7.183", "Sn 0.000 0.000 7.125", "Sn 3.510 3.025 9.622", "Sn 0.891 1.512 9.622", "Co 2.201 2.269 11.713", "Co 4.820 2.269 11.713", "Co 0.891 0.000 11.680", "Sn 3.510 0.000 11.679", "Sn 3.510 3.025 13.797", "Sn 0.891 1.512 13.797", "Co 2.201 2.269 15.895", "Co 4.820 2.269 15.895", "Co 0.891 0.000 15.892", "Sn 3.510 0.000 15.894", "Sn 3.510 3.025 17.989", "Sn 0.891 1.512 17.989", "Co 2.201 2.269 20.083", "Co 4.820 2.269 20.083", "Co 0.891 0.000 20.084", "Sn 3.510 0.000 20.088"]}}, "perfect_crystal_r2SCAN": {"space_group": "P6/mmm (191)", "unstrained_cell_to_which_the_indices_refer": {"a_ang": 5.239, "b_ang": 5.239, "c_ang": 4.19, "alpha": 90.0, "beta": 90.0, "gamma": 120.0}, "bulk_modulus_at_fixed_shape_and_sites_GPa": 143, "atoms": [{"element": "Sn", "neighbours_ang": "6 Co at 2.584, 3 Sn at 3.025", "bader_charge_e": 0.3}, {"element": "Co", "neighbours_ang": "4 Sn at 2.584, 4 Co at 2.620, 2 Sn at 2.620", "bader_charge_e": -0.34}, {"element": "Sn", "neighbours_ang": "6 Co at 2.620", "bader_charge_e": 0.41}]}, "notes_on_the_results": {"doubts": ["For 10 of the structures r²SCAN's search found a state with moments on most atoms of an element, of up to 1.6 μB, and up to 20.2 meV an atom lower. The host isn't a magnet, so that was taken as the functional's error, and the state without spin is given."]}, "run_times": ["r²SCAN relaxation of the perfect crystal, in the DFT code (6 atoms): 287 s on 8 vCPUs (AMD EPYC).", "a search of paths of slip on the learned potential PET-MAD (18 atoms): 40 s on 16 vCPUs (Intel Xeon).", "r²SCAN single points of the perfect crystal, in the DFT code (30 atoms): 3,221 s on 8 vCPUs (AMD EPYC).", "r²SCAN relaxations and single points along a slip, in the DFT code, 10 runs (30 atoms): 3,332 to 7,598 s each on 16 vCPUs (AMD EPYC, AMD EPYC 9755, Intel Xeon).", "PBEsol search for the perfect crystal's volume, in the DFT code (6 atoms): 16 s on 8 vCPUs (AMD EPYC).", "PBEsol single points on r²SCAN's structures, in the DFT code (30 atoms): 635 s on 16 vCPUs (Intel Xeon).", "RPBE search for the perfect crystal's volume, in the DFT code (6 atoms): 21 s on 8 vCPUs (AMD EPYC).", "RPBE single points on r²SCAN's structures, in the DFT code (30 atoms): 591 s on 16 vCPUs (Intel Xeon).", "LDA search for the perfect crystal's volume, in the DFT code (6 atoms): 15 s on 8 vCPUs (AMD EPYC).", "LDA single points on r²SCAN's structures, in the DFT code (30 atoms): 522 s on 16 vCPUs (Intel Xeon)."]}